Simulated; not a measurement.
{"formula": "NaAs4O6At", "space_group": "P6/mmm", "property": "band gap", "method": {"name": "HSE06, without phonons or spin–orbit coupling, but for the values that name the coupling", "program": "dft", "known_error": "We have no test against measurement on compounds of Po or At, and in our tests on 56 of Tl, Pb or Bi, HSE06 without spin–orbit coupling missed the measured gap by 0.5 eV on average, and was usually too wide."}, "notes": ["The change that spin–orbit coupling makes to the gap is from HSE06 made self-consistent with it.", "In our tests on 16 gaps under 4 eV, HSE06 with the coupling was 0.2 eV narrower than measured on average, and it can be 1 eV narrower in an ionic crystal.", "The remaining notes are on the crystal's structure and ground state.", "Nearly all the compounds of At from which the hull is built are copies of like elements' compounds, so a missing competing phase is likelier than usual.", "Spin–orbit coupling, left out unless a result names it, is strong in At. In our r²SCAN tests it raised four astatides' formation energies by 0.2 eV per At atom, lowered KAtF₄'s by as much, and narrowed the astatides' gaps by up to 0.9 eV."], "structure": {"cell": {"a": 5.264, "c": 9.02}, "sites": [["Na", "1a", 0, 0, 0], ["As", "4h", "1/3", "2/3", 0.2753], ["O", "6i", 0.5, 0, 0.1667], ["At", "1b", 0, 0, 0.5]], "relaxed_in": "r²SCAN+rVV10", "starting_structure": "a guess, made by putting other elements into another crystal's structure, with its cell estimated from like compounds, by learned potentials and a fit to DFT's volumes"}, "values": {"band_gap_eV": 3.3, "gap_type": "indirect", "valence_top_at": "L", "conduction_bottom_at": "Γ", "least_direct_gap_eV": 3.77, "least_direct_gap_at": "M", "band_gap_with_spin_orbit_eV": 3.04, "least_direct_gap_with_spin_orbit_eV": 3.49}, "ground_state": {"method": "r²SCAN+rVV10", "program": "dft", "energy_above_hull_meV_per_atom": 0, "band_gap_eV": 2.72, "band_gap_with_spin_orbit_eV": 2.5, "magnetic_order": "none"}, "run_times": {"this_property": ["HSE06 single point with band energies (12 atoms, 75 k-points, bands at 6 k-points): 46 s on 16 vCPUs (Intel Xeon).", "HSE06 single point (12 atoms, 32 k-points): 23 s on 16 vCPUs (Intel Xeon).", "HSE06+SOC single point (12 atoms, 32 k-points): 3.5 min on 16 vCPUs (Intel Xeon).", "Together these used 74 vCPU-minutes."]}}